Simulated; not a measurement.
{"series": "Thermal ALD from Cu(P(CH3)3)Cp and Al(C2H5)3", "what_changes": "the film or its face", "about": "These values are gathered from the members' own records, and the series may have further members that aren't given here. A pair of members is compared in the methods that have both. The methods disagree on it if two put it in opposite orders, each by more than any stated margin, and it's otherwise too close to tell if one is within that margin. Signs are counted likewise. A percentage is null where the mean size is within the margin. Agreement between methods doesn't show that they're right.", "quantities": [{"quantity": "the lowest temperature at which one dose of the precursor by itself leaves a C atom a nm² in broken ligands, in K", "methods_and_checks": ["Our own mean-field simulations of thermal ALD on one face of the film, every 25 °C from 50 to 650 °C, with rate constants from plane-wave DFT: rev-vdW-DF2's structures and vibrations, and each functional's single points. Doses are 10 Pa of the precursor for 2 s and 100 Pa of each co-reactant for 10 s. optB88-vdW is close kin to rev-vdW-DF2, and RPBE has no dispersion, which can give a molecule a false barrier to landing. The model has only the film's own surface and buries free carbon only where a quantity says so, so it can miss the decomposition that ends a real window. It assumes that by-products never return, so that an uphill cycle can run, that a dose of Si or B limits itself, and that just one layer of a compound film can react in a cycle, and mixes freely. It also assumes that H and a co-reactant's own species don't crowd the precursor's, though in DFT's layers they do. Many windows rest on that, so a note gives rev-vdW-DF2's value with shared crowding where it differs. Each cycle has its own list of steps, whose choice can change a carbon-bearing precursor's growth hundreds of times, and decide whether there is any. A full layer can jam, since a step's products need their whole size in it, which can give a false lack of growth. Growth can be very sensitive to those sizes: making one residue 7% smaller cut one cycle's a hundredfold, and giving fragments that differ only in H their own sizes, in place of one, moved some onsets by over 200 K, in several functionals alike. Growth counts as the film's where it's near its composition, the precursor doesn't go on depositing with its residues, and no one foreign solid stays favoured, with over one atom a nm² of its foreign elements on the face, through all the doses (in unlimited growth, the precursor's) of the last cycle, or of most of the last ones where they swing. One usually is after some dose, so a real film may be impure. Growth doesn't count as self-limited where a longer dose of the precursor, or of a co-reactant with Al or Zn, was found to raise the deposit steeply, to several layers. All four functionals put every checked deposition from a halide, a carbonyl or RuO4 too far uphill, by about half of its enthalpy's mean size, so a lack of growth, or etching, may be false even where they agree. This model missed our pass mark against published processes (70% of each outcome right, and temperatures within 50 K, better than guessing their median and 75% in order). So did an earlier version, whose cases guided its changes. It ran at its own doses, on flat faces, and is fitted to no case, but wasn't built blind to any. Growth counted, self-limited or not, at any temperature that the paper tried, unless one foreign solid stayed favoured. The figures are rev-vdW-DF2's. Its new cases are too few for a pass. Of 6 processes that grew the metal, it grew it in 3, but all of those are just old cases with one more dose. In 6 that grew an oxide or a nitride, it grew no metal, but nothing else either. For 7 precursors, its temperatures of decomposition were a mean 219 K from the published ones (42% of the absolute temperature; +162 K with its sign), or 120 K (23%; +40 K) if their carbon can become graphite, against 85 K for guessing their median. Many of the published ones are only upper bounds, and one is disputed. On the old cases, which are no test of the changes, it grew the metal in 19 of the 24 that did (RPBE in 4, and rev-vdW-DF2 in 2 if every adsorbate crowds every other), and wrongly in 3 of the 11 that didn't. It was off by 78 K (16%; +58 K) in 18 lowest reported temperatures of growth, against 47 K for guessing, and by 267 K (50%; +255 K) in 8 of decomposition, or 126 K (24%; +37 K) with graphite, against 86 K. Temperatures outside 50 to 650 °C count as those ends, and without graphite 9 of the 15 precursors didn't decompose below 650 °C. Most of the processes that grew the metal burn the ligands of Ru, Rh or Ir, and none confirms the model's growth from a chloride, or of a silicide or an aluminide. The model also missed our pass mark on published processes for Co, Cu, Ni, Pt, W and four nitrides, with no silicide or aluminide among them. They were listed beforehand, but the model was then changed after runs on closely related cycles, and a few weren't calculated. In rev-vdW-DF2 it grew the metal in 13 of 15 that did (7 if every adsorbate crowds every other, and 4 in RPBE), though two of those were only a Cu precursor's own decomposition. The count stayed at 13 until more of nitrogen's steps were added, which made it 14, but that came after these results had been seen, so the gain is no test. It grew the metal in just 2 of 12 more that had been set aside as poorer tests. It grew a conducting nitride in 2 of 10 that did, and only from 450 °C. Of 28 that gave an oxide, another nitride or nothing, it wrongly grew the conductor in 11 (4 with that crowding), and nothing in 14. With O₂ or O₃ as the only co-reactant, all 12 processes of Co, Cu, Ni and W really gave oxides, but it gave the metal in 7. It was off by a mean 122 K (23% of the absolute temperature; +89 K with its sign) in 11 lowest reported temperatures of growth, most of all on the nitrides, against 79 K for guessing their median. In 11 temperatures of decomposition, many only bounds and none on Cu or Ni, it was off by 264 K (51%; +264 K), or 135 K (26%; +84 K) with graphite, against 66 K. Those figures count as 650 °C the 2 that didn't grow below that, and the 7 that didn't decompose (1 with graphite)."], "members": [{"member": "η₂-CuAl(001)", "note": "With shared crowding, 498 K. As the precursor lands, a ligand already lets go of much of its hold on the metal, so its binding includes that, and its first barriers aren't those of the whole molecule. Whether a search finds such a form is partly chance, and can make similar precursors' binding differ by over 2 eV. The precursor's carbon has no sink in the model's main runs, so any that stays shuts the face, and limits the growth by assumption. A lack of deposition by the precursor alone, or a window's upper end, is therefore no sign that it's stable. In the other limit, if its carbon can also become graphite with no barrier, which may be too easy, the precursor alone first goes on depositing at 475 °C in rev-vdW-DF2. Only bare C atoms and chains become graphite, so any other fragments can jam the face, and delay that by over 100 K.", "rev-vdW-DF2": 448.0, "r²SCAN+rVV10": 473.0, "optB88-vdW": 448.0, "RPBE": 448.0}, {"member": "θ-CuAl₂(001)", "note": "As the precursor lands, a ligand already lets go of much of its hold on the metal, so its binding includes that, and its first barriers aren't those of the whole molecule. Whether a search finds such a form is partly chance, and can make similar precursors' binding differ by over 2 eV. The precursor's carbon has no sink in the model's main runs, so any that stays shuts the face, and limits the growth by assumption. A lack of deposition by the precursor alone, or a window's upper end, is therefore no sign that it's stable. In the other limit, if its carbon can also become graphite with no barrier, which may be too easy, the precursor alone first goes on depositing at 325 °C in rev-vdW-DF2. Only bare C atoms and chains become graphite, so any other fragments can jam the face, and delay that by over 100 K. Near or below the simulated amounts of Cu* and C2H5*, DFT's layers rebuild the face or react, so their saturation is unsure, and a real face may go on reacting.", "rev-vdW-DF2": 448.0, "r²SCAN+rVV10": 398.0, "optB88-vdW": 448.0, "RPBE": 523.0}, {"member": "θ-CuAl₂(101)", "note": "As the precursor lands, a ligand already lets go of much of its hold on the metal, so its binding includes that, and its first barriers aren't those of the whole molecule. Whether a search finds such a form is partly chance, and can make similar precursors' binding differ by over 2 eV. The precursor's carbon has no sink in the model's main runs, so any that stays shuts the face, and limits the growth by assumption. A lack of deposition by the precursor alone, or a window's upper end, is therefore no sign that it's stable. In the other limit, if its carbon can also become graphite with no barrier, which may be too easy, the precursor alone first goes on depositing at 350 °C in rev-vdW-DF2. Only bare C atoms and chains become graphite, so any other fragments can jam the face, and delay that by over 100 K. Near or below the simulated amounts of Cu* and C*, DFT's layers rebuild the face or react, so their saturation is unsure, and a real face may go on reacting.", "rev-vdW-DF2": 448.0, "r²SCAN+rVV10": 448.0, "optB88-vdW": 473.0, "RPBE": 448.0}], "agreement": {"margin": 25.0, "all methods but RPBE": {"on_each_member's_sign": {"agree": 3, "disagree": 0}, "on_each_pair's_order": {"agree": 0, "disagree": 0, "too_close_to_tell": 3}}, "all methods": {"on_each_member's_sign": {"agree": 3, "disagree": 0}, "on_each_pair's_order": {"agree": 0, "disagree": 2, "too_close_to_tell": 1}}, "r²SCAN+rVV10 against rev-vdW-DF2": {"on_each_member's_sign": {"agree": 3, "disagree": 0}, "on_each_pair's_order": {"agree": 0, "disagree": 0, "too_close_to_tell": 3}, "mean_difference": -8.33, "mean_absolute_difference_as_percent_of_the_mean_size": 5.6, "mean_absolute_difference_in_changes_between_members_as_percent_of_their_mean_size": null}, "optB88-vdW against rev-vdW-DF2": {"on_each_member's_sign": {"agree": 3, "disagree": 0}, "on_each_pair's_order": {"agree": 0, "disagree": 0, "too_close_to_tell": 3}, "mean_difference": 8.33, "mean_absolute_difference_as_percent_of_the_mean_size": 1.9, "mean_absolute_difference_in_changes_between_members_as_percent_of_their_mean_size": null}, "RPBE against rev-vdW-DF2": {"on_each_member's_sign": {"agree": 3, "disagree": 0}, "on_each_pair's_order": {"agree": 0, "disagree": 0, "too_close_to_tell": 3}, "mean_difference": 25.0, "mean_absolute_difference_as_percent_of_the_mean_size": 5.6, "mean_absolute_difference_in_changes_between_members_as_percent_of_their_mean_size": null}}}, {"quantity": "the lowest temperature at which the precursor by itself goes on depositing if its carbon can also become graphite with no barrier, in K", "methods_and_checks": ["Our own mean-field simulations of thermal ALD on one face of the film, every 25 °C from 50 to 650 °C, with rate constants from plane-wave DFT: rev-vdW-DF2's structures and vibrations, and each functional's single points. Doses are 10 Pa of the precursor for 2 s and 100 Pa of each co-reactant for 10 s. optB88-vdW is close kin to rev-vdW-DF2, and RPBE has no dispersion, which can give a molecule a false barrier to landing. The model has only the film's own surface and buries free carbon only where a quantity says so, so it can miss the decomposition that ends a real window. It assumes that by-products never return, so that an uphill cycle can run, that a dose of Si or B limits itself, and that just one layer of a compound film can react in a cycle, and mixes freely. It also assumes that H and a co-reactant's own species don't crowd the precursor's, though in DFT's layers they do. Many windows rest on that, so a note gives rev-vdW-DF2's value with shared crowding where it differs. Each cycle has its own list of steps, whose choice can change a carbon-bearing precursor's growth hundreds of times, and decide whether there is any. A full layer can jam, since a step's products need their whole size in it, which can give a false lack of growth. Growth can be very sensitive to those sizes: making one residue 7% smaller cut one cycle's a hundredfold, and giving fragments that differ only in H their own sizes, in place of one, moved some onsets by over 200 K, in several functionals alike. Growth counts as the film's where it's near its composition, the precursor doesn't go on depositing with its residues, and no one foreign solid stays favoured, with over one atom a nm² of its foreign elements on the face, through all the doses (in unlimited growth, the precursor's) of the last cycle, or of most of the last ones where they swing. One usually is after some dose, so a real film may be impure. Growth doesn't count as self-limited where a longer dose of the precursor, or of a co-reactant with Al or Zn, was found to raise the deposit steeply, to several layers. All four functionals put every checked deposition from a halide, a carbonyl or RuO4 too far uphill, by about half of its enthalpy's mean size, so a lack of growth, or etching, may be false even where they agree. This model missed our pass mark against published processes (70% of each outcome right, and temperatures within 50 K, better than guessing their median and 75% in order). So did an earlier version, whose cases guided its changes. It ran at its own doses, on flat faces, and is fitted to no case, but wasn't built blind to any. Growth counted, self-limited or not, at any temperature that the paper tried, unless one foreign solid stayed favoured. The figures are rev-vdW-DF2's. Its new cases are too few for a pass. Of 6 processes that grew the metal, it grew it in 3, but all of those are just old cases with one more dose. In 6 that grew an oxide or a nitride, it grew no metal, but nothing else either. For 7 precursors, its temperatures of decomposition were a mean 219 K from the published ones (42% of the absolute temperature; +162 K with its sign), or 120 K (23%; +40 K) if their carbon can become graphite, against 85 K for guessing their median. Many of the published ones are only upper bounds, and one is disputed. On the old cases, which are no test of the changes, it grew the metal in 19 of the 24 that did (RPBE in 4, and rev-vdW-DF2 in 2 if every adsorbate crowds every other), and wrongly in 3 of the 11 that didn't. It was off by 78 K (16%; +58 K) in 18 lowest reported temperatures of growth, against 47 K for guessing, and by 267 K (50%; +255 K) in 8 of decomposition, or 126 K (24%; +37 K) with graphite, against 86 K. Temperatures outside 50 to 650 °C count as those ends, and without graphite 9 of the 15 precursors didn't decompose below 650 °C. Most of the processes that grew the metal burn the ligands of Ru, Rh or Ir, and none confirms the model's growth from a chloride, or of a silicide or an aluminide. The model also missed our pass mark on published processes for Co, Cu, Ni, Pt, W and four nitrides, with no silicide or aluminide among them. They were listed beforehand, but the model was then changed after runs on closely related cycles, and a few weren't calculated. In rev-vdW-DF2 it grew the metal in 13 of 15 that did (7 if every adsorbate crowds every other, and 4 in RPBE), though two of those were only a Cu precursor's own decomposition. The count stayed at 13 until more of nitrogen's steps were added, which made it 14, but that came after these results had been seen, so the gain is no test. It grew the metal in just 2 of 12 more that had been set aside as poorer tests. It grew a conducting nitride in 2 of 10 that did, and only from 450 °C. Of 28 that gave an oxide, another nitride or nothing, it wrongly grew the conductor in 11 (4 with that crowding), and nothing in 14. With O₂ or O₃ as the only co-reactant, all 12 processes of Co, Cu, Ni and W really gave oxides, but it gave the metal in 7. It was off by a mean 122 K (23% of the absolute temperature; +89 K with its sign) in 11 lowest reported temperatures of growth, most of all on the nitrides, against 79 K for guessing their median. In 11 temperatures of decomposition, many only bounds and none on Cu or Ni, it was off by 264 K (51%; +264 K), or 135 K (26%; +84 K) with graphite, against 66 K. Those figures count as 650 °C the 2 that didn't grow below that, and the 7 that didn't decompose (1 with graphite)."], "members": [{"member": "η₂-CuAl(001)", "note": "With shared crowding, 773 K. As the precursor lands, a ligand already lets go of much of its hold on the metal, so its binding includes that, and its first barriers aren't those of the whole molecule. Whether a search finds such a form is partly chance, and can make similar precursors' binding differ by over 2 eV. The precursor's carbon has no sink in the model's main runs, so any that stays shuts the face, and limits the growth by assumption. A lack of deposition by the precursor alone, or a window's upper end, is therefore no sign that it's stable. In the other limit, if its carbon can also become graphite with no barrier, which may be too easy, the precursor alone first goes on depositing at 475 °C in rev-vdW-DF2. Only bare C atoms and chains become graphite, so any other fragments can jam the face, and delay that by over 100 K.", "rev-vdW-DF2": 748.0, "r²SCAN+rVV10": 773.0, "optB88-vdW": 748.0, "RPBE": 798.0}, {"member": "θ-CuAl₂(001)", "note": "With shared crowding, 573 K. As the precursor lands, a ligand already lets go of much of its hold on the metal, so its binding includes that, and its first barriers aren't those of the whole molecule. Whether a search finds such a form is partly chance, and can make similar precursors' binding differ by over 2 eV. The precursor's carbon has no sink in the model's main runs, so any that stays shuts the face, and limits the growth by assumption. A lack of deposition by the precursor alone, or a window's upper end, is therefore no sign that it's stable. In the other limit, if its carbon can also become graphite with no barrier, which may be too easy, the precursor alone first goes on depositing at 325 °C in rev-vdW-DF2. Only bare C atoms and chains become graphite, so any other fragments can jam the face, and delay that by over 100 K. Near or below the simulated amounts of Cu* and C2H5*, DFT's layers rebuild the face or react, so their saturation is unsure, and a real face may go on reacting.", "rev-vdW-DF2": 598.0, "r²SCAN+rVV10": 623.0, "optB88-vdW": 598.0, "RPBE": 673.0}, {"member": "θ-CuAl₂(101)", "note": "With shared crowding, 648 K. As the precursor lands, a ligand already lets go of much of its hold on the metal, so its binding includes that, and its first barriers aren't those of the whole molecule. Whether a search finds such a form is partly chance, and can make similar precursors' binding differ by over 2 eV. The precursor's carbon has no sink in the model's main runs, so any that stays shuts the face, and limits the growth by assumption. A lack of deposition by the precursor alone, or a window's upper end, is therefore no sign that it's stable. In the other limit, if its carbon can also become graphite with no barrier, which may be too easy, the precursor alone first goes on depositing at 350 °C in rev-vdW-DF2. Only bare C atoms and chains become graphite, so any other fragments can jam the face, and delay that by over 100 K. Near or below the simulated amounts of Cu* and C*, DFT's layers rebuild the face or react, so their saturation is unsure, and a real face may go on reacting.", "rev-vdW-DF2": 623.0, "r²SCAN+rVV10": 673.0, "optB88-vdW": 598.0, "RPBE": 648.0}], "agreement": {"margin": 25.0, "all methods but RPBE": {"on_each_member's_sign": {"agree": 3, "disagree": 0}, "on_each_pair's_order": {"agree": 2, "disagree": 0, "too_close_to_tell": 1}}, "all methods": {"on_each_member's_sign": {"agree": 3, "disagree": 0}, "on_each_pair's_order": {"agree": 2, "disagree": 0, "too_close_to_tell": 1}}, "r²SCAN+rVV10 against rev-vdW-DF2": {"on_each_member's_sign": {"agree": 3, "disagree": 0}, "on_each_pair's_order": {"agree": 2, "disagree": 0, "too_close_to_tell": 1}, "mean_difference": 33.3, "mean_absolute_difference_as_percent_of_the_mean_size": 5.1, "mean_absolute_difference_in_changes_between_members_as_percent_of_their_mean_size": 16.7}, "optB88-vdW against rev-vdW-DF2": {"on_each_member's_sign": {"agree": 3, "disagree": 0}, "on_each_pair's_order": {"agree": 2, "disagree": 0, "too_close_to_tell": 1}, "mean_difference": -8.33, "mean_absolute_difference_as_percent_of_the_mean_size": 1.3, "mean_absolute_difference_in_changes_between_members_as_percent_of_their_mean_size": 16.7}, "RPBE against rev-vdW-DF2": {"on_each_member's_sign": {"agree": 3, "disagree": 0}, "on_each_pair's_order": {"agree": 2, "disagree": 0, "too_close_to_tell": 1}, "mean_difference": 50.0, "mean_absolute_difference_as_percent_of_the_mean_size": 7.6, "mean_absolute_difference_in_changes_between_members_as_percent_of_their_mean_size": 33.3}}}, {"quantity": "the width of the film's window of self-limited growth up to 400 °C, in K (25 for each temperature in it)", "methods_and_checks": ["Our own mean-field simulations of thermal ALD on one face of the film, every 25 °C from 50 to 650 °C, with rate constants from plane-wave DFT: rev-vdW-DF2's structures and vibrations, and each functional's single points. Doses are 10 Pa of the precursor for 2 s and 100 Pa of each co-reactant for 10 s. optB88-vdW is close kin to rev-vdW-DF2, and RPBE has no dispersion, which can give a molecule a false barrier to landing. The model has only the film's own surface and buries free carbon only where a quantity says so, so it can miss the decomposition that ends a real window. It assumes that by-products never return, so that an uphill cycle can run, that a dose of Si or B limits itself, and that just one layer of a compound film can react in a cycle, and mixes freely. It also assumes that H and a co-reactant's own species don't crowd the precursor's, though in DFT's layers they do. Many windows rest on that, so a note gives rev-vdW-DF2's value with shared crowding where it differs. Each cycle has its own list of steps, whose choice can change a carbon-bearing precursor's growth hundreds of times, and decide whether there is any. A full layer can jam, since a step's products need their whole size in it, which can give a false lack of growth. Growth can be very sensitive to those sizes: making one residue 7% smaller cut one cycle's a hundredfold, and giving fragments that differ only in H their own sizes, in place of one, moved some onsets by over 200 K, in several functionals alike. Growth counts as the film's where it's near its composition, the precursor doesn't go on depositing with its residues, and no one foreign solid stays favoured, with over one atom a nm² of its foreign elements on the face, through all the doses (in unlimited growth, the precursor's) of the last cycle, or of most of the last ones where they swing. One usually is after some dose, so a real film may be impure. Growth doesn't count as self-limited where a longer dose of the precursor, or of a co-reactant with Al or Zn, was found to raise the deposit steeply, to several layers. All four functionals put every checked deposition from a halide, a carbonyl or RuO4 too far uphill, by about half of its enthalpy's mean size, so a lack of growth, or etching, may be false even where they agree. This model missed our pass mark against published processes (70% of each outcome right, and temperatures within 50 K, better than guessing their median and 75% in order). So did an earlier version, whose cases guided its changes. It ran at its own doses, on flat faces, and is fitted to no case, but wasn't built blind to any. Growth counted, self-limited or not, at any temperature that the paper tried, unless one foreign solid stayed favoured. The figures are rev-vdW-DF2's. Its new cases are too few for a pass. Of 6 processes that grew the metal, it grew it in 3, but all of those are just old cases with one more dose. In 6 that grew an oxide or a nitride, it grew no metal, but nothing else either. For 7 precursors, its temperatures of decomposition were a mean 219 K from the published ones (42% of the absolute temperature; +162 K with its sign), or 120 K (23%; +40 K) if their carbon can become graphite, against 85 K for guessing their median. Many of the published ones are only upper bounds, and one is disputed. On the old cases, which are no test of the changes, it grew the metal in 19 of the 24 that did (RPBE in 4, and rev-vdW-DF2 in 2 if every adsorbate crowds every other), and wrongly in 3 of the 11 that didn't. It was off by 78 K (16%; +58 K) in 18 lowest reported temperatures of growth, against 47 K for guessing, and by 267 K (50%; +255 K) in 8 of decomposition, or 126 K (24%; +37 K) with graphite, against 86 K. Temperatures outside 50 to 650 °C count as those ends, and without graphite 9 of the 15 precursors didn't decompose below 650 °C. Most of the processes that grew the metal burn the ligands of Ru, Rh or Ir, and none confirms the model's growth from a chloride, or of a silicide or an aluminide. The model also missed our pass mark on published processes for Co, Cu, Ni, Pt, W and four nitrides, with no silicide or aluminide among them. They were listed beforehand, but the model was then changed after runs on closely related cycles, and a few weren't calculated. In rev-vdW-DF2 it grew the metal in 13 of 15 that did (7 if every adsorbate crowds every other, and 4 in RPBE), though two of those were only a Cu precursor's own decomposition. The count stayed at 13 until more of nitrogen's steps were added, which made it 14, but that came after these results had been seen, so the gain is no test. It grew the metal in just 2 of 12 more that had been set aside as poorer tests. It grew a conducting nitride in 2 of 10 that did, and only from 450 °C. Of 28 that gave an oxide, another nitride or nothing, it wrongly grew the conductor in 11 (4 with that crowding), and nothing in 14. With O₂ or O₃ as the only co-reactant, all 12 processes of Co, Cu, Ni and W really gave oxides, but it gave the metal in 7. It was off by a mean 122 K (23% of the absolute temperature; +89 K with its sign) in 11 lowest reported temperatures of growth, most of all on the nitrides, against 79 K for guessing their median. In 11 temperatures of decomposition, many only bounds and none on Cu or Ni, it was off by 264 K (51%; +264 K), or 135 K (26%; +84 K) with graphite, against 66 K. Those figures count as 650 °C the 2 that didn't grow below that, and the 7 that didn't decompose (1 with graphite)."], "members": [{"member": "η₂-CuAl(001)", "note": "As the precursor lands, a ligand already lets go of much of its hold on the metal, so its binding includes that, and its first barriers aren't those of the whole molecule. Whether a search finds such a form is partly chance, and can make similar precursors' binding differ by over 2 eV. The precursor's carbon has no sink in the model's main runs, so any that stays shuts the face, and limits the growth by assumption. A lack of deposition by the precursor alone, or a window's upper end, is therefore no sign that it's stable. In the other limit, if its carbon can also become graphite with no barrier, which may be too easy, the precursor alone first goes on depositing at 475 °C in rev-vdW-DF2. Only bare C atoms and chains become graphite, so any other fragments can jam the face, and delay that by over 100 K. At 300 to 400 °C in optB88-vdW the cycles don't settle, but swing, and their mean is given. Such swings need the model's uniform layer, and may not be real. In rev-vdW-DF2 at 325 to 400 °C a dose converts or removes nearly all of the main solid in the one layer within reach, so with a deeper reach it might go on.", "rev-vdW-DF2": 0.0, "r²SCAN+rVV10": 0.0, "optB88-vdW": 0.0, "RPBE": 0.0}, {"member": "θ-CuAl₂(001)", "note": "As the precursor lands, a ligand already lets go of much of its hold on the metal, so its binding includes that, and its first barriers aren't those of the whole molecule. Whether a search finds such a form is partly chance, and can make similar precursors' binding differ by over 2 eV. The precursor's carbon has no sink in the model's main runs, so any that stays shuts the face, and limits the growth by assumption. A lack of deposition by the precursor alone, or a window's upper end, is therefore no sign that it's stable. In the other limit, if its carbon can also become graphite with no barrier, which may be too easy, the precursor alone first goes on depositing at 325 °C in rev-vdW-DF2. Only bare C atoms and chains become graphite, so any other fragments can jam the face, and delay that by over 100 K. At 375 to 400 °C in optB88-vdW the cycles don't settle, but swing, and their mean is given. Such swings need the model's uniform layer, and may not be real. In rev-vdW-DF2 at 275 and 350 to 400 °C a dose converts or removes nearly all of the main solid in the one layer within reach, so with a deeper reach it might go on. Near or below the simulated amounts of Cu* and C2H5*, DFT's layers rebuild the face or react, so their saturation is unsure, and a real face may go on reacting.", "rev-vdW-DF2": 0.0, "r²SCAN+rVV10": 0.0, "optB88-vdW": 0.0, "RPBE": 0.0}, {"member": "θ-CuAl₂(101)", "note": "As the precursor lands, a ligand already lets go of much of its hold on the metal, so its binding includes that, and its first barriers aren't those of the whole molecule. Whether a search finds such a form is partly chance, and can make similar precursors' binding differ by over 2 eV. The precursor's carbon has no sink in the model's main runs, so any that stays shuts the face, and limits the growth by assumption. A lack of deposition by the precursor alone, or a window's upper end, is therefore no sign that it's stable. In the other limit, if its carbon can also become graphite with no barrier, which may be too easy, the precursor alone first goes on depositing at 350 °C in rev-vdW-DF2. Only bare C atoms and chains become graphite, so any other fragments can jam the face, and delay that by over 100 K. In rev-vdW-DF2 at 200 to 400 °C a dose converts or removes nearly all of the main solid in the one layer within reach, so with a deeper reach it might go on. Near or below the simulated amounts of Cu* and C*, DFT's layers rebuild the face or react, so their saturation is unsure, and a real face may go on reacting.", "rev-vdW-DF2": 0.0, "r²SCAN+rVV10": 0.0, "optB88-vdW": 0.0, "RPBE": 0.0}], "agreement": {"margin": 25.0, "all methods but RPBE": {"on_each_member's_sign": {"agree": 0, "disagree": 0, "too_close_to_tell": 3}, "on_each_pair's_order": {"agree": 0, "disagree": 0, "too_close_to_tell": 3}}, "all methods": {"on_each_member's_sign": {"agree": 0, "disagree": 0, "too_close_to_tell": 3}, "on_each_pair's_order": {"agree": 0, "disagree": 0, "too_close_to_tell": 3}}, "r²SCAN+rVV10 against rev-vdW-DF2": {"on_each_member's_sign": {"agree": 0, "disagree": 0, "too_close_to_tell": 3}, "on_each_pair's_order": {"agree": 0, "disagree": 0, "too_close_to_tell": 3}, "mean_difference": 0.0, "mean_absolute_difference_as_percent_of_the_mean_size": null, "mean_absolute_difference_in_changes_between_members_as_percent_of_their_mean_size": null}, "optB88-vdW against rev-vdW-DF2": {"on_each_member's_sign": {"agree": 0, "disagree": 0, "too_close_to_tell": 3}, "on_each_pair's_order": {"agree": 0, "disagree": 0, "too_close_to_tell": 3}, "mean_difference": 0.0, "mean_absolute_difference_as_percent_of_the_mean_size": null, "mean_absolute_difference_in_changes_between_members_as_percent_of_their_mean_size": null}, "RPBE against rev-vdW-DF2": {"on_each_member's_sign": {"agree": 0, "disagree": 0, "too_close_to_tell": 3}, "on_each_pair's_order": {"agree": 0, "disagree": 0, "too_close_to_tell": 3}, "mean_difference": 0.0, "mean_absolute_difference_as_percent_of_the_mean_size": null, "mean_absolute_difference_in_changes_between_members_as_percent_of_their_mean_size": null}}}]}